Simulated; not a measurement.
{"series": "Pairs of In on a site of Hf with a defect on a site of Hf in monoclinic HfO2, at the charge 0", "what_changes": "the partner", "about": "These values are gathered from the members' own records, and the series may have further members that aren't given here. A pair of members is compared in the methods that have both. The methods disagree on it if two put it in opposite orders, each by more than any stated margin, and it's otherwise too close to tell if one is within that margin. Signs are counted likewise. A percentage is null where the mean size is within the margin. Agreement between methods doesn't show that they're right.", "quantities": [{"quantity": "the relaxation volume, in Å³", "methods_and_checks": ["Plane-wave PAW DFT, from supercells' stresses, with each method on its own lattice. Against measurements, and as a share of their mean size, HSE06 missed the volumes of 12 dopants in Si, Ge, GaAs and diamond by 20% on average, the pressure shifts of 16 levels in Si, Ge, GaAs and InP by 19%, and the traceless dipoles of 6 defects in Si and diamond by 26%, with every clear sign right. Most of those levels' shifts are largely the band's own. No other host was checked, and so no oxide or nitride."], "members": [{"member": "In on a site of Hf", "HSE06": 5.8, "DD-r²SCAN": 6.1, "r²SCAN": 6.5}, {"member": "Nb on a site of Hf", "HSE06": -0.6, "DD-r²SCAN": -0.6, "r²SCAN": 0.1, "HSEsol": -0.7}, {"member": "Ta on a site of Hf", "HSE06": -0.9, "DD-r²SCAN": -1.1, "r²SCAN": -0.6, "HSEsol": -1.0}], "agreement": {"margin": 0.7, "all methods": {"on_each_member's_sign": {"agree": 1, "disagree": 0, "too_close_to_tell": 2}, "on_each_pair's_order": {"agree": 2, "disagree": 0, "too_close_to_tell": 1}}, "DD-r²SCAN against HSE06": {"on_each_member's_sign": {"agree": 2, "disagree": 0, "too_close_to_tell": 1}, "on_each_pair's_order": {"agree": 2, "disagree": 0, "too_close_to_tell": 1}, "mean_difference": 0.0333, "mean_absolute_difference_as_percent_of_the_mean_size": 6.8, "mean_absolute_difference_in_changes_between_members_as_percent_of_their_mean_size": 7.5}, "r²SCAN against HSE06": {"on_each_member's_sign": {"agree": 1, "disagree": 0, "too_close_to_tell": 2}, "on_each_pair's_order": {"agree": 2, "disagree": 0, "too_close_to_tell": 1}, "mean_difference": 0.567, "mean_absolute_difference_as_percent_of_the_mean_size": 23.3, "mean_absolute_difference_in_changes_between_members_as_percent_of_their_mean_size": 6.0}, "HSEsol against HSE06": {"on_each_member's_sign": {"agree": 1, "disagree": 0, "too_close_to_tell": 1}, "on_each_pair's_order": {"agree": 0, "disagree": 0, "too_close_to_tell": 1}, "mean_difference": -0.1, "mean_absolute_difference_as_percent_of_the_mean_size": 13.3, "mean_absolute_difference_in_changes_between_members_as_percent_of_their_mean_size": null}}}]}